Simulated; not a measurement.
{"property": "how strain changes a point defect's energies", "host": "4H-SiC", "formula": "SiC", "defect": "Ga on a site of Si paired with vanadium on a site of Si", "symbol": "Ga_Si–V_Si", "method": "Plane-wave PAW DFT, in a supercell of 400 sites with one k-point at Γ, Gaussian smearing of 0.01 eV and no symmetry, at 0 K and without vibrations, dispersion or spin–orbit coupling. Each charge starts from its own lowest site, structure and spin, which a search of many sites, rebonded shapes and random moves had found in r²SCAN and HSE06, without strain and with an older build. HSE06 relaxed the atoms to 0.005 eV/Å without strain, and to 0.01 at each strain of the series. DD-r²SCAN and r²SCAN each moved the atoms again, without strain. Each method has its own lattice and elastic constants, and its cutoff's middle is 390 eV in HSE06, 450 eV in DD-r²SCAN and 450 eV in r²SCAN. DD-r²SCAN is a dielectric-dependent global hybrid on r²SCAN, whose 15.1% of exact exchange is the inverse of r²SCAN's optical permittivity. G₀W₀ gives only the slope of the host's gap, on r²SCAN's orbitals and lattice and among 6×6×2 k-points. Each relaxed cell was searched for lower electronic states, with an open shell's net spin held. A strained one starts from the unstrained structure and magnetic order, so another form may come lower under strain. Dipoles come from the stress less the perfect supercell's, averaged over the defect's own symmetry. Charged formation energies have Kumagai and Oba's correction, with r²SCAN's static permittivity and its slope in the strain. Their dipoles take the band edge's own slope, in place of the program's estimated offset.", "known_error": "Against measurements, and as a share of their mean size, HSE06 missed the volumes of 12 dopants in Si, Ge, GaAs and diamond by 20% on average, the pressure shifts of 16 levels in Si, Ge, GaAs and InP by 19%, and the traceless dipoles of 6 defects in Si and diamond by 26%, with every clear sign right. Most of those levels' shifts are largely the band's own. No other host was checked, and so no oxide or nitride.", "definitions": "Strain and stress are positive in tension. The conventional cell's a lies along x and its b in the plane of x and y, and tensors are listed as xx, yy, zz, yz, xz and xy. The elastic dipole is minus the formation energy's slope in the strain, with the atoms' chemical potentials fixed. The relaxation volume is that energy's slope in the pressure, where 1 Å³ is 6.24 meV/GPa. It's the crystal's change of volume at a fixed number of sites. An atom's listed neighbours are only its nearest, and may leave out bonds that are over about a tenth longer. A charged defect's values depend on where its electrons go, and have the Fermi level tied to the valence band's top unless they name the conduction band. Where a strain splits either edge, dipoles and slopes take its mean, while the series takes the highest valence state and the lowest conduction one. Under biaxial strain the crystal is a film on the named plane with a free face, and under uniaxial stress a bar along the named direction with free sides, both by linear elasticity. Slopes are for the printed orientation under each equivalent plane or direction. The series takes at each sign the one that lowers the energy most, as if the defect could turn. Each charge is oriented and turned by itself, so the difference of two charges' printed slopes needn't be a level's. The values hold only for the printed form and its copies under the host's symmetry. Any form on an unlike site or along an unlike bond (basal instead of along c, or the reverse) wasn't strained, though it can lie close in energy and have slopes of the other sign.", "notes": ["At the charge -2: In the search this pair lay above its separated parts at every Fermi level, so it isn't bound, and would last only while they can't move."], "host_crystal": {"space_group": "P6_3mc", "a_b_c_Å": {"HSE06": [3.073, 3.073, 10.056], "DD-r²SCAN": [3.069, 3.069, 10.048], "r²SCAN": [3.078, 3.078, 10.077]}, "volume_per_atom_Å3": {"HSE06": 10.28, "DD-r²SCAN": 10.25, "r²SCAN": 10.33}, "bulk_modulus_GPa": {"HSE06": 233, "DD-r²SCAN": 235, "r²SCAN": 227}, "elastic_constants_in_HSE06_GPa": {"C11": 528, "C12": 115, "C13": 58, "C33": 577, "C44": 171, "C66": 207}, "band_gap_eV": {"HSE06": 3.15, "DD-r²SCAN": 3.51, "r²SCAN": 2.61}, "gap_under_pressure_meV_per_GPa": {"HSE06": 2.4, "DD-r²SCAN": 3.0, "r²SCAN": 2.2, "G₀W₀": 4.4}, "dipole_to_add_per_unit_charge_for_the_conduction_band_in_HSE06_eV": [-2.6, -2.6, 6.7, 0.0, 0.0, 0.0]}, "states": [{"charge": 0, "net_spin_μB": 0, "structure_in_HSE06": {"point_group_within_0.1_Å": "m", "in_words": "One V has 4 C at 1.86 to 1.93 Å, and lies on a site of Si, which in the perfect crystal has 4 neighbours at a mean 1.88 Å. One Ga has 4 C at 1.98 to 2.06 Å, and lies on a site of Si, which in the perfect crystal has 4 neighbours at a mean 1.89 Å.", "nearest_atoms_Å": ["V 0.78 -0.45 -1.27", "Ga -0.78 0.45 1.27", "C 0.90 -0.52 0.58", "C 2.37 -1.37 -1.87", "C -0.80 -1.37 -1.87", "C 0.78 1.38 -1.87", "C -0.75 2.32 0.61", "C -2.38 -0.51 0.61", "C -0.74 0.43 3.27"]}, "Bader_charges_and_volumes_in_HSE06": "V +1.73 e and 8.2 Å³; Ga +1.33 e and 9.8 Å³; the perfect host's C -2.87 e and 16.3 Å³; the perfect host's Si +2.87 e and 4.3 Å³", "elastic_dipole_eV": {"HSE06": [10.2, 10.7, 5.7, -0.6, 1.0, 0.4], "DD-r²SCAN": [10.3, 10.8, 5.8, -0.6, 1.0, 0.4], "r²SCAN": [10.1, 10.7, 5.7, -0.6, 1.0, 0.5]}, "relaxation_volume_Å3": {"HSE06": 6.1, "DD-r²SCAN": 6.1, "r²SCAN": 6.2}, "slopes_of_the_formation_energy": {"meV_per_%_of_biaxial_strain": {"(0 0 1)": {"HSE06": -197, "DD-r²SCAN": -201, "r²SCAN": -198}}, "meV_per_%_of_strain_under_uniaxial_stress": {"[1 0 0], [0 1 0]": {"HSE06": -75, "DD-r²SCAN": -77, "r²SCAN": -76}, "[1 1 0]": {"HSE06": -84, "DD-r²SCAN": -86, "r²SCAN": -86}}}}, {"charge": -1, "net_spin_μB": 1, "structure_in_HSE06": {"point_group_within_0.04_Å": "m", "in_words": "One Ga has 4 C at 1.99 to 2.02 Å, and lies on a site of Si, which in the perfect crystal has 4 neighbours at a mean 1.89 Å. One V has 4 C at 1.91 to 1.98 Å, and lies on a site of Si, which in the perfect crystal has 4 neighbours at a mean 1.88 Å. The largest moments, in μB, are 0.95 on V.", "nearest_atoms_Å": ["V 0.00 0.88 -1.26", "Ga 0.00 -0.88 1.26", "C 0.00 1.05 0.65", "C 1.61 -0.06 -1.89", "C -1.61 -0.06 -1.89", "C 0.00 2.76 -1.87", "C 1.63 -1.82 0.61", "C -1.63 -1.82 0.61", "C 0.00 -0.87 3.27"]}, "Bader_charges_and_volumes_in_HSE06": "Ga +1.33 e and 9.8 Å³; V +1.66 e and 8.6 Å³", "elastic_dipole_eV": {"HSE06": [11.5, 13.1, 11.5, 2.3, 0.0, 0.0], "DD-r²SCAN": [11.6, 13.2, 11.6, 2.4, 0.0, 0.0], "r²SCAN": [11.1, 12.6, 11.1, 2.3, 0.0, 0.0]}, "relaxation_volume_Å3": {"HSE06": 8.3, "DD-r²SCAN": 8.3, "r²SCAN": 8.2}, "relaxation_volume_with_the_Fermi_level_at_the_conduction_band_Å3": {"HSE06": 7.9, "DD-r²SCAN": 7.8, "r²SCAN": 7.8}, "slopes_of_the_formation_energy": {"meV_per_%_of_biaxial_strain": {"(0 0 1)": {"HSE06": -223, "DD-r²SCAN": -227, "r²SCAN": -217}}, "meV_per_%_of_strain_under_uniaxial_stress": {"[1 0 0]": {"HSE06": -79, "DD-r²SCAN": -81, "r²SCAN": -78}, "[1 1 0], [0 1 0]": {"HSE06": -93, "DD-r²SCAN": -96, "r²SCAN": -91}}}}, {"charge": -2, "net_spin_μB": 2, "structure_in_HSE06": {"point_group_within_0.04_Å": "m", "in_words": "One Ga has 4 C at 1.97 to 2.02 Å, and lies on a site of Si, which in the perfect crystal has 4 neighbours at a mean 1.89 Å. One V has 4 C at 1.99 to 2.03 Å, and lies on a site of Si, which in the perfect crystal has 4 neighbours at a mean 1.88 Å. The largest moments, in μB, are 1.74 on V.", "nearest_atoms_Å": ["V 0.00 0.89 -1.28", "Ga 0.00 -0.89 1.28", "C 0.00 1.00 0.71", "C 1.63 -1.84 0.62", "C -1.63 -1.84 0.62", "C 0.00 -0.90 3.29", "C 0.00 2.81 -1.90", "C 1.67 -0.09 -1.90", "C -1.67 -0.09 -1.90"]}, "Bader_charges_and_volumes_in_HSE06": "Ga +1.33 e and 9.8 Å³; V +1.52 e and 9.2 Å³", "elastic_dipole_eV": {"HSE06": [15.1, 15.2, 17.9, 1.2, 0.0, 0.0], "DD-r²SCAN": [15.3, 15.4, 18.1, 1.2, 0.0, 0.0], "r²SCAN": [14.2, 14.2, 16.8, 1.1, 0.0, 0.0]}, "relaxation_volume_Å3": {"HSE06": 11.1, "DD-r²SCAN": 11.1, "r²SCAN": 10.7}, "relaxation_volume_with_the_Fermi_level_at_the_conduction_band_Å3": {"HSE06": 10.3, "DD-r²SCAN": 10.1, "r²SCAN": 9.9}, "slopes_of_the_formation_energy": {"meV_per_%_of_biaxial_strain": {"(0 0 1)": {"HSE06": -268, "DD-r²SCAN": -274, "r²SCAN": -254}}, "meV_per_%_of_strain_under_uniaxial_stress": {"[1 0 0], [1 1 0], [0 1 0]": {"HSE06": -106, "DD-r²SCAN": -109, "r²SCAN": -102}}}}], "levels": [{"transition": "(0/-1)", "above_the_valence_band_eV": {"HSE06": 1.56, "DD-r²SCAN": 1.71, "r²SCAN": 1.45}, "growth_of_its_distance_from_the_valence_band_meV_per_GPa": {"HSE06": 14, "DD-r²SCAN": 14, "r²SCAN": 12}, "growth_of_its_distance_from_the_conduction_band_meV_per_GPa": {"HSE06": -11, "DD-r²SCAN": -11, "r²SCAN": -10}}, {"transition": "(-1/-2)", "above_the_valence_band_eV": {"HSE06": 2.6, "DD-r²SCAN": 2.69, "r²SCAN": 2.35}, "growth_of_its_distance_from_the_valence_band_meV_per_GPa": {"HSE06": 17, "DD-r²SCAN": 17, "r²SCAN": 15}, "growth_of_its_distance_from_the_conduction_band_meV_per_GPa": {"HSE06": -15, "DD-r²SCAN": -14, "r²SCAN": -13}}], "agreement_of_the_methods": "Each of the defect's volumes and slopes has 3 methods. Of the 17 that aren't close to zero, they agree on every sign, and their range is a median 4% of the largest size. They agree on the order of the charges' volumes.", "series_in_HSE06": {"hydrostatic_pressure": {"volume_change_%": [-1.5, 0.0, 1.5], "pressure_GPa": [3.6, 0.0, -3.38], "band_gap_eV": [3.154, 3.146, 3.137], "charge_0": {"change_in_formation_energy_meV": [134, 0, -131], "mean_distance_from_V_to_its_4_nearest_C_Å": [1.898, 1.907, 1.915], "mean_distance_from_Ga_to_its_4_nearest_C_Å": [1.993, 2.004, 2.015]}, "charge_-1": {"change_in_formation_energy_meV": [182, 0, -178], "mean_distance_from_Ga_to_its_4_nearest_C_Å": [1.992, 2.003, 2.014], "mean_distance_from_V_to_its_4_nearest_C_Å": [1.95, 1.959, 1.969]}, "charge_-2": {"change_in_formation_energy_meV": [243, 0, -238], "mean_distance_from_Ga_to_its_4_nearest_C_Å": [1.987, 1.997, 2.008], "mean_distance_from_V_to_its_4_nearest_C_Å": [2.011, 2.021, 2.031]}, "(0/-1)_above_the_valence_band_eV": [1.613, 1.564, 1.517], "(-1/-2)_above_the_valence_band_eV": [2.656, 2.595, 2.535]}, "biaxial_strain_on_(0 0 1)": {"strain_%": [-2.0, -1.0, 0.0, 1.0, 2.0], "stress_GPa": [-13.71, -6.58, 0.0, 6.06, 11.62], "volume_change_per_unit_strain": 1.8, "band_gap_eV": [2.986, 3.073, 3.146, 3.145, 3.042], "rise_of_the_valence_top_beyond_its_mean_slope_meV": [14, 3, 0, 62, 158], "charge_0": {"change_in_formation_energy_meV": [380, 194, 0, -200, -404], "mean_distance_from_V_to_its_4_nearest_C_Å": [1.884, 1.895, 1.907, 1.918, 1.93], "mean_distance_from_Ga_to_its_4_nearest_C_Å": [1.977, 1.99, 2.004, 2.019, 2.033]}, "charge_-1": {"change_in_formation_energy_meV": [420, 217, 0, -286, -609], "mean_distance_from_Ga_to_its_4_nearest_C_Å": [1.975, 1.989, 2.003, 2.017, 2.032], "mean_distance_from_V_to_its_4_nearest_C_Å": [1.935, 1.947, 1.959, 1.972, 1.985]}, "charge_-2": {"change_in_formation_energy_meV": [495, 258, 0, -393, -855], "mean_distance_from_Ga_to_its_4_nearest_C_Å": [1.97, 1.983, 1.997, 2.011, 2.025], "mean_distance_from_V_to_its_4_nearest_C_Å": [1.994, 2.007, 2.021, 2.035, 2.049]}, "(0/-1)_above_the_valence_band_eV": [1.604, 1.587, 1.564, 1.478, 1.359], "(-1/-2)_above_the_valence_band_eV": [2.67, 2.636, 2.595, 2.488, 2.349]}, "uniaxial_stress_along_[1 0 0]_unless_another_is_named": {"strain_%": [-1.0, 0.0, 1.0], "stress_GPa": [-5.12, 0.0, 4.87], "volume_change_per_unit_strain": 0.71, "band_gap_eV": [3.04, 3.146, 3.068], "rise_of_the_valence_top_beyond_its_mean_slope_meV": [55, 0, 50], "charge_0": {"direction": ["[1 0 0]", null, "[1 1 0]"], "change_in_formation_energy_meV": [70, 0, -88], "mean_distance_from_V_to_its_4_nearest_C_Å": [1.902, 1.907, 1.911], "mean_distance_from_Ga_to_its_4_nearest_C_Å": [1.999, 2.004, 2.01]}, "charge_-1": {"direction": ["[1 0 0]", null, "[1 1 0]"], "change_in_formation_energy_meV": [20, 0, -146], "mean_distance_from_Ga_to_its_4_nearest_C_Å": [1.998, 2.003, 2.009], "mean_distance_from_V_to_its_4_nearest_C_Å": [1.955, 1.959, 1.964]}, "charge_-2": {"direction": ["[1 0 0]", null, "[1 1 0]"], "change_in_formation_energy_meV": [-8, 0, -208], "mean_distance_from_Ga_to_its_4_nearest_C_Å": [1.992, 1.997, 2.003], "mean_distance_from_V_to_its_4_nearest_C_Å": [2.015, 2.021, 2.027]}, "(0/-1)_above_the_valence_band_eV": [1.513, 1.564, 1.506], "(-1/-2)_above_the_valence_band_eV": [2.567, 2.595, 2.533]}}, "run_times": ["HSE06 relaxation and search for lower states of the perfect supercell, in the DFT code (400 atoms): 36 s on one H200.", "HSE06 relaxation and search for lower states, in the DFT code, 3 runs (400 atoms): 40 to 73 s each on one H100.", "HSE06 relaxations and searches for lower states under strain of the perfect supercell, in the DFT code, 3 runs (400 atoms): 63 to 113 s each on one H200.", "HSE06 relaxations and searches for lower states under strain of the perfect supercell, in the DFT code (400 atoms): 61 s on one H100.", "HSE06 relaxations and searches for lower states under strain, in the DFT code, 3 runs (400 atoms): 253 to 350 s each on one H100.", "DD-r²SCAN relaxation and search for lower states of the perfect supercell, in the DFT code (400 atoms): 45 s on one H100.", "DD-r²SCAN relaxation and search for lower states, in the DFT code, 3 runs (400 atoms): 56 to 67 s each on one H100.", "r²SCAN relaxation and search for lower states of the perfect supercell, in the DFT code (400 atoms): 122 s on 16 vCPUs (AMD EPYC).", "r²SCAN relaxation and search for lower states, in the DFT code, 3 runs (400 atoms): 325 to 476 s each on 16 vCPUs (AMD EPYC 9755, Intel Xeon 6975P-C, Intel Xeon Platinum 8488C)."]}